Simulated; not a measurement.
{"material": "amorphous Si₈₀Al₁₄Ti₆ oxynitride with 30% N", "family": "silicate, aluminate and oxynitride glasses", "design": {"Al": 14, "Mg": 0, "Sr": 0, "La": 0, "Y": 0, "Sc": 0, "Ta": 0, "Ti": 6, "nitrogen": 30}, "nominal_atomic_percent": {"Si": 29.87, "Al": 5.23, "Ti": 2.24, "O": 43.86, "N": 18.8}, "method": "One small cell of this glass, which a learned potential quenched from the melt. r²SCAN in the DFT code relaxed the atoms without spin, in a cell whose volume the potential had set, and HSE06 was run on the result. A gap lies between a cell's highest filled and lowest empty levels at Γ, so tail and defect states count. The formation energy is from the elements' crystals and O₂ and N₂ molecules, with no correction. The quench is many orders of magnitude faster than any real melt's, and the glass has no hydrogen or pores, so a deposited film may be denser or lighter. This composition may crystallise, unmix or lose nitrogen when it is really melted.", "check_against_measurements": "None of these values has been checked against measurements.", "atoms_in_the_cell": {"Al": 4, "N": 16, "O": 36, "Si": 25, "Ti": 2}, "shows_crystalline_order": false, "formation_energy_ev_per_atom": -2.295, "r2scan_gap_ev": 1.56, "hse06_gap_ev": 2.713, "relaxation": {"converged": true, "steps": 9, "energy_change_ev": -0.162, "largest_force_left_ev_per_angstrom": 0.05}, "structure_from_the_learned_potential": {"cubic_cell_side_angstrom": 10.272, "positions_angstrom": {"Al": [[0.198, 3.286, 8.839], [7.285, 8.613, 5.828], [4.659, 9.137, 7.787], [8.332, 5.683, 7.464]], "N": [[8.834, 9.552, 5.371], [3.681, 4.69, 2.292], [8.888, 6.094, 3.731], [1.133, 6.531, 2.472], [3.197, 8.672, 3.443], [7.144, 5.886, 8.845], [7.262, 0.979, 3.712], [9.641, 2.83, 0.128], [5.892, 8.76, 4.601], [0.618, 8.939, 7.371], [9.032, 8.063, 1.656], [1.281, 0.363, 5.604], [4.625, 4.039, 5.057], [5.715, 3.107, 2.519], [7.996, 1.204, 8.707], [9.008, 5.371, 1.009]], "O": [[2.801, 4.891, 6.928], [6.576, 9.408, 7.341], [7.407, 4.525, 5.62], [3.253, 0.072, 8.55], [4.142, 5.241, 9.262], [2.126, 4.827, 4.407], [4.782, 0.474, 3.103], [4.131, 2.209, 10.222], [9.793, 6.506, 7.914], [5.45, 0.037, 9.289], [7.591, 9.003, 9.852], [0.826, 3.958, 2.194], [5.41, 5.36, 7.058], [7.637, 6.86, 6.006], [0.815, 8.152, 4.624], [8.93, 3.753, 7.802], [6.15, 5.657, 3.69], [1.548, 4.328, 9.127], [8.523, 3.189, 2.601], [1.088, 9.164, 2.091], [0.503, 8.241, 9.888], [4.924, 7.59, 8.489], [9.908, 1.308, 3.779], [2.289, 1.073, 3.024], [3.475, 10.121, 0.935], [6.734, 6.865, 0.966], [6.531, 9.246, 1.976], [6.385, 4.321, 0.41], [6.388, 2.831, 7.141], [0.81, 1.761, 8.136], [3.825, 6.71, 5.125], [7.39, 1.49, 1.027], [8.554, 1.873, 6.012], [3.846, 9.086, 6.251], [2.089, 6.849, 8.487], [9.681, 0.2, 0.498]], "Si": [[4.216, 8.293, 4.861], [5.077, 4.402, 3.422], [5.461, 6.087, 8.511], [3.39, 10.162, 2.573], [1.595, 8.023, 3.189], [7.192, 2.244, 2.482], [4.037, 0.639, 9.923], [1.967, 5.007, 2.773], [8.715, 1.441, 0.058], [9.531, 6.501, 2.288], [2.624, 5.317, 8.493], [6.165, 9.943, 3.397], [10.224, 9.013, 0.914], [5.909, 4.092, 6.204], [8.604, 0.858, 4.747], [7.976, 2.409, 7.425], [7.447, 8.305, 1.073], [0.618, 7.568, 8.405], [9.593, 3.809, 1.505], [7.44, 5.563, 0.237], [3.337, 5.178, 5.441], [0.202, 9.178, 5.724], [7.552, 5.849, 4.574], [1.156, 1.052, 4.12], [7.019, 10.067, 8.798]], "Ti": [[4.746, 3.709, 0.917], [1.601, 0.317, 7.518]]}}, "structure_relaxed_by_dft": {"cubic_cell_side_angstrom": 10.272, "positions_angstrom": {"Al": [[0.23, 3.247, 8.802], [7.301, 8.558, 5.828], [4.659, 9.132, 7.8], [8.338, 5.777, 7.534]], "N": [[8.843, 9.505, 5.351], [3.689, 4.695, 2.291], [8.895, 6.137, 3.744], [1.136, 6.556, 2.433], [3.172, 8.697, 3.481], [7.113, 5.861, 8.876], [7.281, 0.973, 3.703], [9.645, 2.84, 0.094], [5.901, 8.752, 4.608], [0.638, 8.951, 7.375], [9.03, 8.067, 1.641], [1.276, 0.29, 5.525], [4.578, 4.041, 5.054], [5.718, 3.088, 2.56], [7.999, 1.21, 8.701], [9.002, 5.377, 1.009]], "O": [[2.749, 4.958, 6.901], [6.598, 9.393, 7.331], [7.362, 4.432, 5.498], [3.226, 0.041, 8.576], [4.119, 5.236, 9.217], [2.102, 4.9, 4.383], [4.791, 0.468, 3.121], [4.145, 2.171, 10.248], [9.766, 6.602, 8.042], [5.442, 0.005, 9.261], [7.599, 9.006, 9.84], [0.843, 3.972, 2.165], [5.419, 5.359, 7.025], [7.636, 6.794, 6.04], [0.827, 8.041, 4.686], [8.955, 3.746, 7.784], [6.146, 5.647, 3.647], [1.548, 4.32, 9.096], [8.538, 3.205, 2.573], [1.012, 9.241, 2.24], [0.594, 8.363, 9.95], [4.928, 7.568, 8.44], [9.902, 1.284, 3.753], [2.324, 1.118, 3.01], [3.479, 10.076, 0.949], [6.73, 6.878, 0.985], [6.534, 9.265, 1.969], [6.354, 4.34, 0.434], [6.39, 2.842, 7.141], [0.857, 1.723, 8.072], [3.842, 6.739, 5.144], [7.373, 1.528, 1.016], [8.559, 1.834, 6.021], [3.837, 9.129, 6.262], [2.078, 6.866, 8.538], [9.654, 0.239, 0.555]], "Si": [[4.218, 8.316, 4.883], [5.053, 4.408, 3.429], [5.439, 6.055, 8.494], [3.401, 10.163, 2.583], [1.582, 8.008, 3.233], [7.219, 2.253, 2.487], [4.036, 0.612, 9.93], [1.97, 5.034, 2.748], [8.699, 1.462, 0.05], [9.53, 6.507, 2.285], [2.611, 5.336, 8.475], [6.175, 9.936, 3.403], [10.213, 9.064, 0.974], [5.897, 4.083, 6.174], [8.614, 0.825, 4.751], [7.975, 2.428, 7.409], [7.447, 8.313, 1.067], [0.645, 7.634, 8.492], [9.61, 3.825, 1.47], [7.422, 5.575, 0.269], [3.319, 5.209, 5.426], [0.209, 9.126, 5.722], [7.547, 5.796, 4.54], [1.136, 0.92, 4.028], [7.029, 10.068, 8.777]], "Ti": [[4.768, 3.666, 0.973], [1.661, 0.299, 7.431]]}}, "run_times": ["a learned potential's quench at 7 K/ps in LAMMPS, 4 melts to a run, 4 runs (399 atoms): 4,714 to 5,205 s each on 4 vCPUs (AMD EPYC).", "a learned potential's quench of 6 small cells in LAMMPS (83 atoms): 313 s on 4 vCPUs (AMD EPYC).", "r²SCAN relaxation, 6 runs (78 to 83 atoms): 25 to 61 s each on 16 vCPUs (AMD EPYC, Intel Xeon).", "r²SCAN single point, 6 runs (78 to 83 atoms): 6 to 10 s each on 16 vCPUs (AMD EPYC).", "HSE06 single point, 6 runs (78 to 83 atoms): 17 to 23 s each on 16 vCPUs (AMD EPYC)."]}